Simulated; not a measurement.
{"material": "I4/mmm TiAl₃(101) on I-42m Zr₃GeO₈(101)", "family": "metals on semiconductors and insulators", "design": {"substrate": "Zr3GeO8", "film": "TiAl3", "fit": 1}, "method": "One abrupt interface between two stoichiometric slabs in vacuum, at 0 K, with the film strained to the substrate. Indices are on the axes of each space group's standard setting. Each crystal was relaxed beforehand in r²SCAN+rVV10 in VASP. The learned potential PET-MAD ranked its faces and endings, and with D3 chose the arrangement, and but for magnetic metals and some other magnets set the film's thinning and inner displacements and each slab's far face, which DFT holds as they are. r²SCAN+rVV10 in our DFT code (PAW, 480 eV, dipole correction) relaxed up to 6 Å on each side of the interface, and the same atoms of each slab alone, for up to three pairs of endings. The values are those of the pair with the highest work of separation less the cost of its two cuts, which is the potential's less what the bare slabs gain in DFT. Band edges are those of the unstrained bulk crystals in HSE06, plus any spin–orbit shift from r²SCAN in VASP, lined up by the atoms' potentials in each slab's middle, and followed to the interface along any field there.", "check_against_measurements": {"summary": "The barriers were compared with published measurements on 249 pairs, whatever face was measured and with a pair's two barriers related by its measured gap, and were 0.45 eV off for electrons and 0.53 for holes (root mean square), with the largest misses on wide gaps. Their differences between two substrates under one metal beat predicting none, though for electrons only narrowly without the gaps of over 5 eV, but those between two metals on one substrate didn't: they were 0.44 eV off against 0.38, though 70% of those measured at 0.2 eV or more had the right sign. The works were compared with those of 62 pairs, mostly from liquid drops on ceramics or glass and then raised by 28% (the median by which the solid metals' calculated surface energies exceed their liquids' measured surface tensions), and were 0.76 J/m² too high on average, most of all on nitrides, SiC and diamond, and their differences were worse than predicting none (1.04 against 0.54 J/m²). The dipole is unchecked. Where two metals' barriers were calculated to differ by 0.65 eV or more, the measured difference was typically a third of that, so a ranking of metals is the calculation's, and may not hold in real contacts. The 25 electron barriers that were calculated at 0.6 eV or less, with 1.5 eV or more for holes, were 0.5 eV too low on average. About a fifth of the library was added after this comparison: most of its magnets, ordered alloys and semimetals, every crystal of over 24 atoms, and those with Pr, Nd or a noble gas. Eleven electron barriers with those metals, seven of them Cr's, were then 0.77 eV off, or 0.43 without Cr on BN, which was 2.2 eV too low. Three more were stopped unfinished.", "properties": {"electron barrier": {"bar": "missed, with an error in a change of substrate of 0.63 eV, against a bar of 0.40 and 1.31 for predicting no change", "least_change_taken_as_resolved": "0.65 eV"}, "hole barrier": {"bar": "missed, with an error in a change of substrate of 0.80 eV, against a bar of 0.40 and 1.71 for predicting no change", "least_change_taken_as_resolved": "0.8 eV"}}, "failed": {"a barrier's change between two metals on one substrate": "an error of 0.44 eV, against a bar of 0.40 and 0.38 for predicting no change", "work of separation": "an error in a change of 1.04 J/m², against a bar of 0.45 and 0.54 for predicting no change"}}, "known_limit": "Against measurements of liquid metals on crystals with a gap, this method's works of separation did worse than predicting no change. They are those of ideal, clean faces, and can be many times the measured ones, above all on diamond, SiC and nitrides. Our DFT code often warns that a k-mesh, which is shifted off Γ, lacks the crystal's symmetry. For 107 bulk crystals with that warning, the HSE06 gaps were within 0.1 eV of VASP's. Its effect on the slabs is untested.", "warnings": ["Nothing tests how far the two crystals would react in time, or whether this interface could be grown. Other faces, endings or oxygen contents can give very different values."], "caution": "Some of these results are doubtful; see the notes after them.", "substrate": {"formula": "Zr3GeO8", "space_group": "I-42m", "lattice_lengths_A": [5.009, 5.009, 10.454], "face": "(101)", "cells_in_the_ending": 1, "outer_planes_before_relaxing": "ZrO, O₂ at 0.8 Å, Ge at 1.4 Å, O₂ at 2.0 Å", "on_the_relaxed_bare_face": "each element's outermost atom lies at a depth of 0.0 Å for O, 0.6 Å for Zr and 1.2 Å for Ge", "hse06_gap_eV": 5.72, "r2scan_rvv10_gap_without_spin_orbit_coupling_eV": 4.58, "spin_orbit_coupling_included": true, "bare_ionisation_energy_eV": 7.28, "bare_electron_affinity_eV": 1.57}, "film": {"formula": "TiAl3", "space_group": "I4/mmm", "lattice_lengths_A": [3.816, 3.816, 8.548], "face": "(101)", "cells_in_the_ending": 1, "outer_planes_before_relaxing": "Al, Ti at 0.9 Å, Al at 1.7 Å, Al at 2.6 Å", "on_the_relaxed_bare_face": "each element's outermost atom lies at a depth of 0.0 Å for Al and 0.8 Å for Ti", "note": "The lattice lengths are the unstrained crystal's, and the bare levels the strained film's.", "bare_work_function_eV": 4.49}, "fit": "5 cells of TiAl₃(101) on 3 of Zr₃GeO₈(101), with [1-1-1] along [010], in 87.1 Å² and 224 atoms; the film is strained by −0.1% and −2.4% in the plane and +0.6% along its normal", "values": {"electron_barrier_eV": 1.09, "hole_barrier_eV": 4.62, "work_of_separation_J_per_m2": 2.2, "shortest_distance_across_A": 1.79, "interface_dipole_eV": 1.83}, "standard_errors": {}, "definitions": {"electron_barrier_eV": "The substrate's conduction edge less the Fermi level.", "hole_barrier_eV": "The Fermi level less the substrate's valence edge.", "work_of_separation_J_per_m2": "The energy to part the interface into two relaxed slabs, with the film still strained.", "shortest_distance_across_A": "The shortest distance between an atom of the substrate and one of the film.", "interface_dipole_eV": "How far joining raises the film's levels against the substrate's, from where a common vacuum level puts them."}, "search": ["the learned potential PET-MAD, with D3's dispersion, relaxed 120 placings of 6 pairs of endings, and has a work of separation of 2.53 J/m² for this one", "Zr₃GeO₈ ends, before relaxing and in one cell of its face, in ZrO, O₂ at 0.8 Å, Ge at 1.4 Å, O₂ at 2.0 Å", "TiAl₃ ends, before relaxing and in one cell of its face, in Al, Ti at 0.9 Å, Al at 1.7 Å, Al at 2.6 Å"], "other_endings": ["in the same DFT with Zr₃GeO₈ ending in ZrO, O at 0.3 Å, ZrO at 1.2 Å, O₂ at 1.8 Å, which ranks 0.15 J/m² behind: electron barrier 1.34 eV, hole barrier 4.37 eV, dipole +1.41 eV and work of separation 2.06 J/m², with a bare ionisation energy of 7.44 eV for Zr₃GeO₈ and Al–O nearest across (its joined cell's furthest atom, of O, moved 1.28 Å; less sure, for a rearranged joined cell)", "in the same DFT with Zr₃GeO₈ ending in O, ZrO at 0.6 Å, ZrO at 1.5 Å, O at 1.8 Å (the cut goes through a plane of O₂, and leaves it partly filled, with O), which ranks 0.19 J/m² behind: electron barrier 0.78 eV, hole barrier 4.93 eV, dipole +2.02 eV and work of separation 2.18 J/m², with a bare ionisation energy of 7.40 eV for Zr₃GeO₈ and Al–O nearest across (its joined cell's furthest atom, of O, moved 1.93 Å; less sure, for a rearranged joined cell and the start of a reaction or of mixing)"], "bonding": "shortest distance across 1.79 Å (Al–O, the film's atom first); contacts within 1.17 times their covalent radii and 0.7 Å of both atoms' shortest: Al–O 8.0 per nm² at 1.79–1.96 Å, Ti–O 5.7 per nm² at 2.03–2.35 Å, Al–Zr 3.4 per nm² at 2.84–3.30 Å, Ti–Zr 1.1 per nm² at 2.85 Å", "structure": {"cell_A": [[5.009, 0.0, 0.0], [-2.504, 17.388, 0.0], [0.0, 0.0, 44.8]], "symbols": "O Zr O O Zr O O Ge O O Zr O O Zr O O Zr O O Ge O O Zr O O Zr O O Zr O O Ge O O Zr O O Zr O O Zr O O Ge O O Zr O O Zr O O Zr O O Ge O O Zr O O Zr O O Zr O O Ge O O Zr O O Zr O O Zr O O Ge O O Zr O O Zr O O Zr O O Ge O O Zr O O Zr O O Zr O O Ge O O Zr O O Zr O O Zr O O Ge O O Zr O O Zr O O Zr O O Ge O O Zr O O Zr O O Zr O O Ge O O Zr O Al Al Ti Al Al Al Ti Al Al Al Ti Al Al Al Ti Al Al Al Ti Al Al Al Ti Al Al Al Ti Al Al Al Ti Al Al Al Ti Al Al Al Ti Al Al Al Ti Al Al Al Ti Al Al Al Ti Al Al Al Ti Al Al Al Ti Al Al Al Ti Al Al Al Ti Al Al Al Ti Al Al Al Ti Al Al Al Ti Al", "substrate_atoms": 144, "positions_from_the_learned_potential_A": [[1.46, 13.12, 6.58], [0.29, 14.6, 7.24], [0.95, 16.43, 6.91], [-1.32, 16.0, 7.91], [2.46, 12.05, 7.94], [-0.93, 13.35, 8.41], [1.43, 14.44, 8.87], [2.61, 15.73, 9.27], [1.48, 16.96, 9.82], [1.53, 11.98, 9.84], [-0.01, 13.24, 10.35], [-1.39, 15.2, 10.6], [0.96, 14.76, 11.38], [0.01, 16.7, 11.5], [-1.52, 12.82, 11.65], [1.07, 12.36, 12.38], [2.5, 14.33, 12.62], [-0.99, 15.62, 13.1], [1.44, 16.47, 13.19], [0.0, 11.98, 13.75], [-1.07, 13.28, 14.31], [1.52, 14.13, 14.4], [0.0, 15.42, 14.88], [1.07, 11.59, 15.12], [0.99, 16.93, 15.84], [2.5, 13.06, 16.01], [-1.52, 14.98, 16.18], [1.07, 14.53, 16.9], [2.5, 16.5, 17.14], [1.52, 11.99, 17.61], [-1.07, 12.84, 17.71], [0.0, 14.14, 18.27], [-1.0, 15.5, 18.84], [1.61, 16.35, 19.05], [2.54, 11.82, 19.35], [1.11, 13.79, 19.63], [-1.44, 13.39, 20.25], [2.61, 15.25, 20.58], [-1.31, 17.11, 20.84], [1.37, 16.61, 21.76], [0.08, 12.89, 21.47], [1.75, 13.9, 22.05], [-0.94, 14.98, 22.42], [0.34, 16.07, 23.1], [2.02, 11.54, 23.91], [-0.39, 12.62, 23.45], [2.82, 13.59, 23.77], [1.29, 15.1, 24.27], [1.46, 1.52, 6.58], [0.29, 3.01, 7.24], [0.95, 4.84, 6.91], [3.69, 4.41, 7.91], [2.46, 0.46, 7.94], [4.07, 1.76, 8.41], [1.43, 2.84, 8.87], [2.61, 4.14, 9.27], [1.48, 5.36, 9.82], [1.53, 0.38, 9.84], [-0.01, 1.65, 10.35], [3.62, 3.61, 10.6], [0.96, 3.16, 11.38], [0.01, 5.1, 11.5], [3.49, 1.23, 11.65], [1.07, 0.77, 12.38], [2.5, 2.74, 12.62], [4.02, 4.03, 13.1], [1.44, 4.87, 13.19], [0.0, 0.39, 13.75], [3.94, 1.69, 14.31], [1.52, 2.54, 14.4], [-0.0, 3.82, 14.88], [1.07, 0.0, 15.12], [0.99, 5.34, 15.84], [2.5, 1.47, 16.01], [3.49, 3.39, 16.18], [1.07, 2.93, 16.9], [2.5, 4.91, 17.14], [1.52, 0.39, 17.61], [3.94, 1.24, 17.71], [-0.0, 2.55, 18.27], [3.95, 3.84, 18.84], [1.53, 4.71, 19.0], [2.51, 0.18, 19.32], [1.05, 2.13, 19.67], [3.49, 1.63, 20.38], [2.55, 3.6, 20.56], [3.56, 5.49, 20.67], [1.31, 5.02, 21.69], [0.05, 1.24, 21.58], [1.62, 2.43, 22.19], [4.02, 3.35, 22.19], [0.23, 4.48, 23.05], [2.25, 0.09, 24.03], [4.61, 1.18, 23.58], [2.83, 2.24, 23.8], [2.55, 4.12, 24.61], [-1.04, 7.32, 6.58], [2.79, 8.81, 7.24], [3.45, 10.64, 6.91], [1.18, 10.21, 7.91], [-0.04, 6.25, 7.94], [1.57, 7.55, 8.41], [-1.07, 8.64, 8.87], [0.1, 9.93, 9.27], [-1.03, 11.16, 9.82], [4.03, 6.18, 9.84], [2.49, 7.44, 10.35], [1.12, 9.4, 10.6], [3.47, 8.96, 11.38], [2.52, 10.9, 11.5], [0.98, 7.02, 11.65], [3.57, 6.56, 12.38], [0.0, 8.54, 12.62], [1.52, 9.82, 13.1], [-1.07, 10.67, 13.19], [2.5, 6.18, 13.75], [1.44, 7.49, 14.31], [-0.99, 8.34, 14.4], [2.5, 9.62, 14.88], [3.57, 5.8, 15.12], [-1.52, 11.14, 15.84], [-0.0, 7.26, 16.01], [0.99, 9.19, 16.18], [3.57, 8.73, 16.9], [-0.0, 10.7, 17.14], [4.02, 6.19, 17.61], [1.44, 7.04, 17.71], [2.5, 8.35, 18.27], [1.43, 9.63, 18.87], [-0.98, 10.5, 18.95], [-0.01, 6.0, 19.34], [3.55, 7.93, 19.66], [0.9, 7.47, 20.54], [0.01, 9.45, 20.52], [1.05, 11.35, 20.68], [-1.4, 11.04, 21.41], [2.52, 6.89, 21.66], [3.68, 8.61, 22.12], [1.2, 9.43, 22.4], [2.77, 10.24, 22.76], [4.09, 6.13, 23.15], [1.74, 7.17, 23.62], [-0.08, 8.07, 23.75], [-0.88, 10.13, 24.09], [0.55, 13.83, 38.22], [-0.25, 11.44, 37.47], [2.32, 12.5, 36.62], [-0.21, 13.52, 35.7], [-1.22, 11.06, 34.85], [1.27, 12.07, 33.98], [-1.25, 13.09, 33.11], [1.23, 14.11, 32.24], [0.21, 11.64, 31.36], [2.69, 12.66, 30.44], [0.17, 13.64, 29.54], [-0.88, 11.18, 28.72], [1.62, 12.16, 27.76], [-0.93, 12.91, 26.75], [1.4, 14.43, 26.16], [0.32, 11.5, 24.69], [2.05, 10.35, 38.22], [1.25, 7.96, 37.47], [-1.19, 9.03, 36.62], [1.29, 10.04, 35.7], [0.28, 7.58, 34.85], [2.77, 8.59, 33.98], [0.25, 9.61, 33.11], [2.73, 10.63, 32.24], [1.71, 8.17, 31.36], [-0.83, 9.2, 30.52], [1.63, 10.22, 29.63], [0.64, 7.77, 28.85], [3.08, 8.77, 27.98], [0.59, 9.72, 26.88], [3.02, 10.53, 25.92], [2.21, 7.87, 25.35], [3.56, 6.87, 38.22], [2.75, 4.48, 37.47], [0.32, 5.55, 36.62], [2.79, 6.56, 35.7], [1.78, 4.1, 34.85], [-0.74, 5.12, 33.98], [1.75, 6.13, 33.11], [-0.78, 7.15, 32.24], [3.21, 4.69, 31.36], [0.71, 5.68, 30.5], [3.2, 6.7, 29.65], [2.17, 4.2, 28.77], [-0.41, 5.16, 27.91], [2.07, 6.23, 27.23], [-0.45, 7.28, 26.5], [3.69, 5.48, 24.92], [0.05, 3.39, 38.22], [4.26, 1.0, 37.47], [1.82, 2.07, 36.62], [4.3, 3.08, 35.7], [3.28, 0.62, 34.85], [0.77, 1.64, 33.98], [3.25, 2.66, 33.11], [0.73, 3.68, 32.24], [4.72, 1.21, 31.36], [2.18, 2.23, 30.54], [-0.33, 3.22, 29.66], [3.6, 0.86, 28.81], [1.14, 1.87, 27.92], [3.62, 2.75, 26.92], [1.08, 3.88, 25.96], [0.18, 1.37, 25.29], [-0.95, 17.3, 38.22], [-1.76, 14.91, 37.47], [0.82, 15.98, 36.62], [-1.71, 16.99, 35.7], [2.28, 14.53, 34.85], [-0.23, 15.55, 33.98], [2.25, 16.57, 33.11], [2.23, 0.2, 32.24], [-1.29, 15.12, 31.36], [1.21, 16.12, 30.51], [-1.36, 17.19, 29.65], [2.68, 14.67, 28.64], [0.2, 15.81, 28.04], [2.47, 16.9, 27.1], [2.48, 0.33, 26.19], [-1.14, 15.26, 25.89]], "relaxed_positions_A": [[1.46, 13.12, 6.58], [0.29, 14.6, 7.24], [0.95, 16.43, 6.91], [-1.32, 16.0, 7.91], [2.46, 12.05, 7.94], [-0.93, 13.35, 8.41], [1.43, 14.44, 8.87], [2.61, 15.73, 9.27], [1.48, 16.96, 9.82], [1.53, 11.98, 9.84], [-0.01, 13.24, 10.35], [-1.39, 15.2, 10.6], [0.96, 14.76, 11.38], [0.01, 16.7, 11.5], [-1.52, 12.82, 11.65], [1.07, 12.36, 12.38], [2.5, 14.33, 12.62], [-0.99, 15.62, 13.1], [1.44, 16.47, 13.19], [0.0, 11.98, 13.75], [-1.07, 13.28, 14.31], [1.52, 14.13, 14.4], [0.0, 15.42, 14.88], [1.07, 11.59, 15.12], [0.99, 16.93, 15.84], [2.5, 13.06, 16.01], [-1.52, 14.98, 16.18], [1.07, 14.53, 16.9], [2.5, 16.5, 17.14], [1.52, 11.99, 17.61], [-1.07, 12.84, 17.71], [0.0, 14.14, 18.27], [-1.01, 15.5, 18.8], [1.61, 16.36, 19.0], [2.54, 11.86, 19.4], [1.14, 13.81, 19.59], [-1.38, 13.4, 20.21], [2.62, 15.25, 20.59], [-1.33, 17.12, 20.82], [1.33, 16.61, 21.71], [0.08, 12.92, 21.53], [1.79, 13.87, 22.01], [-0.9, 14.98, 22.38], [0.35, 16.07, 23.11], [2.04, 11.47, 23.94], [-0.31, 12.62, 23.48], [2.84, 13.58, 23.82], [1.37, 15.12, 24.2], [1.46, 1.52, 6.58], [0.29, 3.01, 7.24], [0.95, 4.84, 6.91], [3.69, 4.41, 7.91], [2.46, 0.46, 7.94], [4.07, 1.76, 8.41], [1.43, 2.84, 8.87], [2.61, 4.14, 9.27], [1.48, 5.36, 9.82], [1.53, 0.38, 9.84], [-0.01, 1.65, 10.35], [3.62, 3.61, 10.6], [0.96, 3.16, 11.38], [0.01, 5.1, 11.5], [3.49, 1.23, 11.65], [1.07, 0.77, 12.38], [2.5, 2.74, 12.62], [4.02, 4.03, 13.1], [1.44, 4.87, 13.19], [0.0, 0.39, 13.75], [3.94, 1.69, 14.31], [1.52, 2.54, 14.4], [0.0, 3.82, 14.88], [1.07, 0.0, 15.12], [0.99, 5.34, 15.84], [2.5, 1.47, 16.01], [3.49, 3.39, 16.18], [1.07, 2.93, 16.9], [2.5, 4.91, 17.14], [1.52, 0.39, 17.61], [3.94, 1.24, 17.71], [0.0, 2.55, 18.27], [3.92, 3.83, 18.8], [1.5, 4.7, 18.94], [2.5, 0.17, 19.35], [1.06, 2.14, 19.64], [3.5, 1.63, 20.34], [2.55, 3.59, 20.55], [3.52, 5.5, 20.61], [1.26, 5.02, 21.62], [0.03, 1.24, 21.6], [1.63, 2.41, 22.15], [4.03, 3.35, 22.11], [0.2, 4.48, 23.03], [2.25, 0.1, 24.01], [4.58, 1.2, 23.57], [2.81, 2.3, 23.81], [2.52, 4.21, 24.51], [-1.04, 7.32, 6.58], [2.79, 8.81, 7.24], [3.45, 10.64, 6.91], [1.18, 10.21, 7.91], [-0.04, 6.25, 7.94], [1.57, 7.55, 8.41], [-1.07, 8.64, 8.87], [0.1, 9.93, 9.27], [-1.03, 11.16, 9.82], [4.03, 6.18, 9.84], [2.49, 7.44, 10.35], [1.12, 9.4, 10.6], [3.47, 8.96, 11.38], [2.52, 10.9, 11.5], [0.98, 7.02, 11.65], [3.57, 6.56, 12.38], [0.0, 8.54, 12.62], [1.52, 9.82, 13.1], [-1.07, 10.67, 13.19], [2.5, 6.18, 13.75], [1.44, 7.49, 14.31], [-0.99, 8.34, 14.4], [2.5, 9.62, 14.88], [3.57, 5.8, 15.12], [-1.52, 11.14, 15.84], [0.0, 7.26, 16.01], [0.99, 9.19, 16.18], [3.57, 8.73, 16.9], [0.0, 10.7, 17.14], [4.02, 6.19, 17.61], [1.44, 7.04, 17.71], [2.5, 8.35, 18.27], [1.4, 9.61, 18.82], [-1.01, 10.5, 18.91], [-0.0, 6.0, 19.38], [3.57, 7.94, 19.62], [0.9, 7.48, 20.51], [0.01, 9.48, 20.52], [1.0, 11.38, 20.62], [-1.43, 11.05, 21.39], [2.5, 6.89, 21.68], [3.66, 8.62, 22.11], [1.21, 9.45, 22.33], [2.78, 10.22, 22.77], [4.07, 6.11, 23.07], [1.73, 7.17, 23.6], [-0.1, 8.04, 23.75], [-0.84, 10.14, 24.07], [0.48, 13.81, 38.28], [-0.32, 11.42, 37.53], [2.25, 12.49, 36.68], [-0.28, 13.5, 35.76], [-1.29, 11.04, 34.91], [1.2, 12.06, 34.04], [-1.32, 13.07, 33.17], [1.16, 14.09, 32.3], [0.14, 11.63, 31.42], [2.62, 12.66, 30.48], [0.12, 13.63, 29.57], [-0.92, 11.16, 28.78], [1.6, 12.16, 27.74], [-0.94, 12.9, 26.82], [1.32, 14.44, 26.11], [0.34, 11.52, 24.76], [1.98, 10.33, 38.28], [1.18, 7.94, 37.53], [-1.25, 9.01, 36.68], [1.22, 10.02, 35.76], [0.21, 7.56, 34.91], [2.7, 8.58, 34.04], [0.18, 9.6, 33.17], [2.66, 10.62, 32.3], [1.64, 8.15, 31.42], [-0.89, 9.18, 30.56], [1.58, 10.21, 29.67], [0.58, 7.75, 28.87], [3.01, 8.76, 27.97], [0.57, 9.73, 26.92], [3.01, 10.52, 25.85], [2.16, 7.84, 25.37], [3.49, 6.86, 38.28], [2.68, 4.47, 37.53], [0.25, 5.53, 36.68], [2.73, 6.54, 35.76], [1.71, 4.09, 34.91], [-0.8, 5.1, 34.04], [1.68, 6.12, 33.17], [-0.84, 7.14, 32.3], [3.15, 4.67, 31.42], [0.63, 5.68, 30.54], [3.14, 6.68, 29.69], [2.11, 4.2, 28.82], [-0.45, 5.16, 27.91], [2.03, 6.2, 27.24], [-0.51, 7.3, 26.47], [3.66, 5.52, 24.9], [-0.02, 3.38, 38.28], [4.19, 0.99, 37.53], [1.75, 2.05, 36.68], [4.23, 3.07, 35.76], [3.22, 0.61, 34.91], [0.7, 1.62, 34.04], [3.19, 2.64, 33.17], [0.66, 3.66, 32.3], [4.65, 1.19, 31.42], [2.1, 2.22, 30.58], [-0.41, 3.22, 29.69], [3.53, 0.85, 28.85], [1.09, 1.88, 27.92], [3.56, 2.77, 26.92], [1.04, 3.91, 25.9], [0.13, 1.46, 25.28], [-1.02, 17.29, 38.28], [-1.82, 14.9, 37.53], [0.75, 15.96, 36.68], [-1.78, 16.98, 35.76], [2.21, 14.52, 34.91], [-0.3, 15.53, 34.04], [2.18, 16.55, 33.17], [2.16, 0.18, 32.3], [-1.36, 15.11, 31.42], [1.14, 16.11, 30.55], [-1.43, 17.17, 29.67], [2.63, 14.66, 28.66], [0.16, 15.82, 28.03], [2.42, 16.93, 27.1], [2.38, 0.34, 26.11], [-1.21, 15.23, 25.92]], "largest_force_eV_per_A": 0.053}, "notes_on_the_results": {"warnings": ["The joined cell has rearranged, moving an atom of O in Zr₃GeO₈ by 1.5 Å, and another search could end elsewhere.", "The crystals have begun to react or mix, and the values include that. These atoms have lost at least half of their shortest bonds to their own crystal, and are bonded to the other: 1 O of Zr₃GeO₈ (from Ge to Al)."]}, "run_times": ["structure search with the learned potential PET-MAD and D3 (224 atoms): 1,147 s on 16 vCPUs (AMD EPYC).", "r²SCAN+rVV10 potentials and edges of a bulk crystal in our DFT code (12 atoms): 9 s on 16 vCPUs (Intel Xeon).", "HSE06 band edges of a bulk crystal in our DFT code (12 atoms): 13 s on 16 vCPUs (AMD EPYC).", "r²SCAN+rVV10 relaxation of a slab in our DFT code, 7 runs (80 to 224 atoms): 106 to 1,442 s each on 16 vCPUs (AMD EPYC, Intel Xeon).", "r²SCAN+rVV10 single point of a slab in our DFT code, 3 runs (224 atoms): 205 to 369 s each on 60 vCPUs (Intel Xeon).", "r²SCAN+rVV10 single point of a slab in our DFT code, 4 runs (80 to 144 atoms): 71 to 299 s each on 16 vCPUs (AMD EPYC, Intel Xeon)."]}